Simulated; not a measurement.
{"formula": "CuAgGa2Po2Se2", "space_group": "C2", "property": "orbital make-up of the electronic states", "method": {"name": "r²SCAN+rVV10, with Löwdin's projections of the states", "program": "our DFT code", "known_error": "In our tests on 61 crystals, our DFT code and VASP agreed within 0.05 eV on a centre and 1 point on a share nine times in ten, but another choice of orbitals often changes a share by 10 to 60% of itself, and typically moves a centre by 0.1 eV, or by 0.3 for an early metal's d and 0.7 for a metal's p."}, "notes": ["Our DFT code projects the states on free atoms' orbitals, made orthogonal by Löwdin's method, and our own script averages over energy, so counts and shares are approximate.", "A shell's centre is the mean energy of the middle 80% of its filled states, over all its element's atoms, and its marks are the means around their 10% and 90% points. Its count includes its share of the bonds, so a formally empty shell has one too.", "Energies are from the Fermi level, and states are counted down to −12 eV, or −17 for Ga 4s, Ga 4p, Po 6p and Se 4p. A shell may have gaps between its marks, so its centre is a mean and needn't be a level. Weight in a distant band can pull a mark far out, and the centre too.", "Densities of states are of both spins, and are converged to about 5%, except beside narrow peaks and in dips. Those at the Fermi level are averaged over about 0.1 eV, so beside a steep edge they take in its tail.", "The rest of the states lies in shells that aren't named, such as most elements' outer s, or in no orbital, as between the atoms. Most metals' empty p shells aren't projected on, so their neighbours' counts and shares take in part of that weight.", "These states are calculated without spin–orbit coupling, which would split Po 6p and Se 4p.", "The remaining notes are on the crystal's structure and ground state.", "Nearly all the compounds of Po from which the hull is built are copies of like elements' compounds, so a missing competing phase is likelier than usual.", "r²SCAN+rVV10 puts Cu's and Ag's filled d levels too high, so such a compound's gap is typically 0.6 to 1.1 eV too narrow, and can close."], "structure": {"cell": {"a": 8.44, "b": 11.849, "c": 5.914, "beta": 133.22}, "sites": [["Cu", "2a", 0, 0, 0], ["Ag", "2b", 0, 0.1883, 0.5], ["Ga", "2a", 0, 0.4751, 0], ["Ga", "2b", 0, 0.7157, 0.5], ["Po", "4c", 0.2397, 0.8529, 0.4719], ["Se", "4c", 0.2247, 0.5915, 0.9583]], "relaxed_in": "r²SCAN+rVV10", "starting_structure": "a guess, made by putting other elements into another crystal's structure, with its cell estimated from like compounds, by learned potentials and a fit to DFT's volumes"}, "values": {"filled_shells": {"Cu 3d": {"electrons_per_atom": 9.8, "centre_eV": -2.04, "lower_mark_eV": -3.3, "upper_mark_eV": -1.0}, "Ag 4d": {"electrons_per_atom": 9.8, "centre_eV": -4.05, "lower_mark_eV": -4.8, "upper_mark_eV": -2.4}, "Ga 4s": {"electrons_per_atom": 1.2, "centre_eV": -7.13, "lower_mark_eV": -12.9, "upper_mark_eV": -3.5}, "Ga 4p": {"electrons_per_atom": 1.8, "centre_eV": null, "lower_mark_eV": null, "upper_mark_eV": -1.5}, "Po 6p": {"electrons_per_atom": 4.3, "centre_eV": -2.77, "lower_mark_eV": -5.6, "upper_mark_eV": -0.5}, "Se 4p": {"electrons_per_atom": 4.6, "centre_eV": -3.7, "lower_mark_eV": -6.4, "upper_mark_eV": -1.2}}, "states_at_the_fermi_level_per_eV_per_atom": 0.002, "mean_states_per_eV_per_atom_in_ranges_from_the_fermi_level": {"−1.5 to 0 eV": 0.56, "−0.3 to 0 eV": 0.2, "0 to 0.3 eV": 0.0, "0 to 1.5 eV": 0.083}, "shares_at_the_fermi_level_percent": {"Po 6p": 45, "Se 4p": 25, "Cu 3d": 17, "Ag 4d": 6, "Ga 4p": 3, "the rest": 4}, "states_at_the_fermi_level_per_eV_per_atom_of_its_element": {"Cu 3d": 0.003, "Ag 4d": 0.001, "Ga 4s": 0.0, "Ga 4p": 0.0, "Po 6p": 0.004, "Se 4p": 0.002}}, "ground_state": {"method": "r²SCAN+rVV10", "program": "our DFT code", "energy_above_hull_meV_per_atom": 78, "magnetic_order": "none"}, "notes_on_the_results": {"notes": ["Part of Ga 4p lies far down, among the s bands, which pull its lower mark down to −13.6 eV, and can pull its centre too, which comes out at −5.34 eV, so neither is given as a value.", "Within 1.5 eV of the Fermi level the density of states, per eV and atom and averaged over about 0.1 eV, is highest (0.90) at −1.30 eV. Unaveraged, it is under 0.002, as in a gap or a very light band, from about −0.03 to +0.42 eV."]}, "run_times": {"this_property": ["Our DFT code, r²SCAN+rVV10 single point with density of states (8 atoms, 7×7×7 k-mesh, 13×13×13 k-mesh for the density of states): 3.0 min on 16 vCPUs (Intel Xeon)."]}}